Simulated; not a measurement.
{"material": "P4/nmm ZrSiS(001) on I4/mmm Ca₄As₂O(001)", "family": "metals on semiconductors and insulators", "design": {"substrate": "Ca4As2O", "film": "ZrSiS", "fit": 1}, "method": "One abrupt interface between two stoichiometric slabs in vacuum, at 0 K, with the film strained to the substrate. Indices are on the axes of each space group's standard setting. Each crystal was relaxed beforehand in r²SCAN+rVV10 in VASP. The learned potential PET-MAD ranked its faces and endings, and with D3 chose the arrangement, and but for magnetic metals and some other magnets set the film's thinning and inner displacements and each slab's far face, which DFT holds as they are. r²SCAN+rVV10 in our DFT code (PAW, 480 eV, dipole correction) relaxed up to 6 Å on each side of the interface, and the same atoms of each slab alone, for up to three pairs of endings. The values are those of the pair with the highest work of separation less the cost of its two cuts, which is the potential's less what the bare slabs gain in DFT. Band edges are those of the unstrained bulk crystals in HSE06, plus any spin–orbit shift from r²SCAN in VASP, lined up by the atoms' potentials in each slab's middle, and followed to the interface along any field there.", "check_against_measurements": {"summary": "The barriers were compared with published measurements on 249 pairs, whatever face was measured and with a pair's two barriers related by its measured gap, and were 0.45 eV off for electrons and 0.53 for holes (root mean square), with the largest misses on wide gaps. Their differences between two substrates under one metal beat predicting none, though for electrons only narrowly without the gaps of over 5 eV, but those between two metals on one substrate didn't: they were 0.44 eV off against 0.38, though 70% of those measured at 0.2 eV or more had the right sign. The works were compared with those of 62 pairs, mostly from liquid drops on ceramics or glass and then raised by 28% (the median by which the solid metals' calculated surface energies exceed their liquids' measured surface tensions), and were 0.76 J/m² too high on average, most of all on nitrides, SiC and diamond, and their differences were worse than predicting none (1.04 against 0.54 J/m²). The dipole is unchecked. Where two metals' barriers were calculated to differ by 0.65 eV or more, the measured difference was typically a third of that, so a ranking of metals is the calculation's, and may not hold in real contacts. The 25 electron barriers that were calculated at 0.6 eV or less, with 1.5 eV or more for holes, were 0.5 eV too low on average. About a fifth of the library was added after this comparison: most of its magnets, ordered alloys and semimetals, every crystal of over 24 atoms, and those with Pr, Nd or a noble gas. Eleven electron barriers with those metals, seven of them Cr's, were then 0.77 eV off, or 0.43 without Cr on BN, which was 2.2 eV too low. Three more were stopped unfinished.", "properties": {"electron barrier": {"bar": "missed, with an error in a change of substrate of 0.63 eV, against a bar of 0.40 and 1.31 for predicting no change", "least_change_taken_as_resolved": "0.65 eV"}, "hole barrier": {"bar": "missed, with an error in a change of substrate of 0.80 eV, against a bar of 0.40 and 1.71 for predicting no change", "least_change_taken_as_resolved": "0.8 eV"}}, "failed": {"a barrier's change between two metals on one substrate": "an error of 0.44 eV, against a bar of 0.40 and 0.38 for predicting no change", "work of separation": "an error in a change of 1.04 J/m², against a bar of 0.45 and 0.54 for predicting no change"}}, "known_limit": "Against measurements of liquid metals on crystals with a gap, this method's works of separation did worse than predicting no change. They are those of ideal, clean faces, and can be many times the measured ones, above all on diamond, SiC and nitrides. Our DFT code often warns that a k-mesh, which is shifted off Γ, lacks the crystal's symmetry. For 107 bulk crystals with that warning, the HSE06 gaps were within 0.1 eV of VASP's. Its effect on the slabs is untested.", "warnings": ["Nothing tests how far the two crystals would react in time, or whether this interface could be grown. Other faces, endings or oxygen contents can give very different values."], "caution": "Some of these results are doubtful; see the notes after them.", "substrate": {"formula": "Ca4As2O", "space_group": "I4/mmm", "lattice_lengths_A": [4.53, 4.53, 15.358], "face": "(001)", "cells_in_the_ending": 1, "outer_planes_before_relaxing": "Ca, As at 0.5 Å, Ca₂O at 2.6 Å", "on_the_relaxed_bare_face": "each element's outermost atom lies at a depth of 0.0 Å for Ca, 0.4 Å for As and 2.5 Å for O", "hse06_gap_eV": 1.86, "r2scan_rvv10_gap_without_spin_orbit_coupling_eV": 1.55, "spin_orbit_coupling_included": true, "bare_ionisation_energy_eV": 3.9, "bare_electron_affinity_eV": 2.04}, "film": {"formula": "ZrSiS", "space_group": "P4/nmm", "lattice_lengths_A": [3.544, 3.544, 8.116], "face": "(001)", "cells_in_the_ending": 1, "outer_planes_before_relaxing": "S, Zr at 0.9 Å", "on_the_relaxed_bare_face": "each element's outermost atom lies at a depth of 0.0 Å for S, 1.0 Å for Zr and 3.1 Å for Si", "note": "The lattice lengths are the unstrained crystal's, and the bare levels the strained film's.", "bare_work_function_eV": 4.94}, "fit": "8 cells of ZrSiS(001) on 5 of Ca₄As₂O(001), with [1-10] along [2-10], in 102.6 Å² and 201 atoms; the film is strained by +1.1% and +1.1% in the plane and −0.5% along its normal", "values": {"electron_barrier_eV": 1.6, "hole_barrier_eV": 0.26, "work_of_separation_J_per_m2": 0.57, "shortest_distance_across_A": 2.78, "interface_dipole_eV": 1.29}, "standard_errors": {}, "definitions": {"electron_barrier_eV": "The substrate's conduction edge less the Fermi level.", "hole_barrier_eV": "The Fermi level less the substrate's valence edge.", "work_of_separation_J_per_m2": "The energy to part the interface into two relaxed slabs, with the film still strained.", "shortest_distance_across_A": "The shortest distance between an atom of the substrate and one of the film.", "interface_dipole_eV": "How far joining raises the film's levels against the substrate's, from where a common vacuum level puts them."}, "search": ["the learned potential PET-MAD, with D3's dispersion, relaxed 32 placings, and has a work of separation of 0.67 J/m² for this one", "Ca₄As₂O ends, before relaxing and in one cell of its face, in Ca, As at 0.5 Å, Ca₂O at 2.6 Å", "ZrSiS ends, before relaxing and in one cell of its face, in S, Zr at 0.9 Å"], "other_endings": [], "bonding": "shortest distance across 2.78 Å (S–Ca, the film's atom first); contacts within 1.17 times their covalent radii and 0.7 Å of both atoms' shortest: S–Ca 4.9 per nm² at 2.78–2.98 Å", "structure": {"cell_A": [[4.53, 9.061, 0.0], [-9.061, 4.53, 0.0], [0.0, 0.0, 50.4]], "symbols": "Ca As Ca Ca O As Ca Ca As Ca Ca O As Ca Ca As Ca Ca O As Ca Ca As Ca Ca O As Ca Ca As Ca Ca O As Ca Ca As Ca Ca O As Ca Ca As Ca Ca O As Ca Ca As Ca Ca O As Ca Ca As Ca Ca O As Ca Ca As Ca Ca O As Ca Ca As Ca Ca O As Ca Ca As Ca Ca O As Ca Ca As Ca Ca O As Ca Ca As Ca Ca O As Ca Ca As Ca Ca O As Ca S Zr Si Si Zr S S Zr Si Si Zr S S Zr Si Si Zr S S Zr Si Si Zr S S Zr Si Si Zr S S Zr Si Si Zr S S Zr Si Si Zr S S Zr Si Si Zr S S Zr Si Si Zr S S Zr Si Si Zr S S Zr Si Si Zr S S Zr Si Si Zr S S Zr Si Si Zr S S Zr Si Si Zr S S Zr Si Si Zr S S Zr Si Si Zr S", "substrate_atoms": 105, "positions_from_the_learned_potential_A": [[-4.53, 4.53, 6.51], [-2.27, 6.79, 6.92], [-2.27, 4.53, 9.03], [-4.53, 6.8, 9.03], [-4.53, 4.53, 8.98], [-2.27, 6.8, 11.13], [-4.53, 4.53, 11.66], [-2.27, 6.8, 14.08], [-4.53, 4.53, 14.61], [-4.53, 6.8, 16.71], [-2.27, 4.53, 16.71], [-2.27, 6.8, 16.71], [-0.0, 9.06, 18.81], [-2.27, 6.8, 19.34], [-4.53, 4.53, 21.76], [-2.27, 6.8, 22.28], [-2.27, 4.53, 24.45], [-4.53, 6.8, 24.44], [-4.54, 4.53, 24.39], [-2.27, 6.8, 26.46], [0.15, 9.16, 27.11], [-4.53, 9.06, 6.51], [-2.27, 11.32, 6.92], [-2.27, 9.06, 9.03], [-4.53, 11.33, 9.03], [-4.53, 9.06, 8.98], [-2.27, 11.33, 11.13], [-4.53, 9.06, 11.66], [-2.27, 11.33, 14.08], [-4.53, 9.06, 14.61], [-4.53, 11.33, 16.71], [-2.27, 9.06, 16.71], [-2.27, 11.33, 16.71], [-4.53, 4.53, 18.81], [-2.27, 11.33, 19.34], [-4.53, 9.06, 21.76], [-2.27, 11.33, 22.28], [-2.25, 9.06, 24.44], [-4.52, 11.32, 24.35], [-4.53, 9.07, 24.38], [-2.27, 11.4, 26.48], [-4.69, 4.48, 27.04], [0.0, 0.0, 6.51], [-6.8, 6.79, 6.92], [-6.8, 4.53, 9.03], [-0.0, 2.27, 9.03], [4.53, 9.06, 8.98], [-6.8, 6.8, 11.13], [-9.06, 4.53, 11.66], [-6.8, 6.8, 14.08], [-9.06, 4.53, 14.61], [0.0, 2.27, 16.71], [-6.8, 4.53, 16.71], [-6.8, 6.8, 16.71], [-4.53, 9.06, 18.81], [-6.8, 6.8, 19.34], [-9.06, 4.53, 21.76], [-6.8, 6.8, 22.28], [-6.8, 4.54, 24.35], [-0.02, 2.27, 24.35], [-4.53, 13.59, 24.31], [-6.87, 6.79, 26.46], [-4.58, 9.19, 27.04], [0.0, 4.53, 6.51], [2.26, 6.79, 6.92], [2.26, 4.53, 9.03], [-0.0, 6.8, 9.03], [-0.0, 4.53, 8.98], [2.27, 6.8, 11.13], [0.0, 4.53, 11.66], [2.27, 6.8, 14.08], [0.0, 4.53, 14.61], [0.0, 6.8, 16.71], [-6.8, 9.06, 16.71], [2.27, 6.8, 16.71], [4.53, 9.06, 18.81], [2.27, 6.8, 19.34], [0.0, 4.53, 21.76], [2.27, 6.8, 22.28], [2.26, 4.53, 24.38], [0.0, 6.79, 24.46], [-0.0, 4.53, 24.31], [2.34, 6.79, 26.49], [-4.53, 13.58, 26.89], [0.0, 9.06, 6.51], [-2.27, 2.26, 6.92], [2.26, 9.06, 9.03], [-0.0, 11.33, 9.03], [-0.0, 9.06, 8.98], [-2.27, 2.27, 11.13], [0.0, 9.06, 11.66], [-2.27, 2.27, 14.08], [0.0, 9.06, 14.61], [-4.53, 2.27, 16.71], [2.27, 9.06, 16.71], [-2.27, 2.27, 16.71], [-0.0, 4.53, 18.81], [-2.27, 2.27, 19.34], [0.0, 9.06, 21.76], [-2.27, 2.27, 22.28], [2.26, 9.03, 24.35], [0.0, 11.32, 24.38], [0.01, 9.06, 24.33], [-2.26, 2.19, 26.47], [0.09, 4.35, 27.12], [-2.32, 12.38, 43.89], [-5.72, 5.58, 42.95], [-7.42, 5.01, 40.8], [-5.15, 3.88, 40.8], [-2.32, 12.38, 38.65], [-5.72, 5.58, 37.78], [-2.32, 12.38, 35.81], [-5.71, 5.58, 34.94], [-7.41, 5.01, 32.75], [-5.15, 3.87, 32.77], [-2.3, 12.35, 30.59], [-5.64, 5.52, 29.65], [-4.58, 7.85, 43.89], [-3.45, 10.11, 42.95], [-5.15, 9.54, 40.8], [-2.89, 8.41, 40.8], [-4.58, 7.84, 38.65], [-3.45, 10.11, 37.78], [-4.58, 7.84, 35.81], [-3.45, 10.11, 34.94], [-5.16, 9.55, 32.77], [-2.9, 8.41, 32.81], [-4.57, 7.82, 30.68], [-3.51, 10.04, 29.65], [-1.19, 8.98, 43.89], [-0.05, 11.25, 42.95], [-1.75, 10.68, 40.8], [0.51, 9.55, 40.8], [-1.18, 8.98, 38.65], [-0.05, 11.24, 37.78], [-1.18, 8.98, 35.81], [-0.05, 11.24, 34.94], [-1.76, 10.68, 32.78], [0.52, 9.55, 32.78], [-1.21, 8.97, 30.68], [-0.04, 11.23, 29.61], [2.21, 10.11, 43.89], [-1.19, 3.32, 42.95], [-2.89, 2.75, 40.8], [-0.62, 1.62, 40.8], [2.21, 10.11, 38.65], [-1.18, 3.32, 37.78], [2.21, 10.11, 35.81], [-1.18, 3.32, 34.94], [-2.87, 2.75, 32.78], [-0.61, 1.62, 32.76], [2.2, 10.14, 30.6], [-1.12, 3.4, 29.66], [-3.45, 4.45, 43.89], [-2.32, 6.72, 42.95], [-4.02, 6.15, 40.8], [-1.75, 5.02, 40.8], [-3.45, 4.45, 38.65], [-2.32, 6.71, 37.78], [-3.45, 4.45, 35.81], [-2.32, 6.71, 34.94], [-4.01, 6.14, 32.81], [-1.74, 5.02, 32.81], [-3.42, 4.46, 30.68], [-2.32, 6.71, 29.75], [-0.05, 5.58, 43.89], [1.08, 7.85, 42.95], [-0.62, 7.28, 40.8], [1.64, 6.15, 40.8], [-0.05, 5.58, 38.65], [1.08, 7.85, 37.78], [-0.05, 5.58, 35.81], [1.08, 7.85, 34.94], [-0.62, 7.29, 32.81], [1.65, 6.16, 32.78], [-0.06, 5.62, 30.69], [1.0, 7.91, 29.66], [3.34, 6.72, 43.89], [4.48, 8.98, 42.95], [2.78, 8.41, 40.8], [-4.02, 11.81, 40.8], [3.35, 6.71, 38.65], [4.48, 8.98, 37.78], [3.35, 6.71, 35.81], [4.48, 8.98, 34.94], [2.77, 8.42, 32.76], [-4.03, 11.81, 32.75], [3.32, 6.71, 30.59], [4.48, 8.99, 29.68], [1.08, 2.19, 43.89], [2.21, 4.45, 42.95], [0.51, 3.88, 40.8], [-6.28, 7.28, 40.8], [1.08, 2.18, 38.65], [2.21, 4.45, 37.78], [1.08, 2.18, 35.81], [2.21, 4.45, 34.94], [0.52, 3.88, 32.78], [-6.29, 7.27, 32.78], [-7.95, 6.73, 30.6], [2.2, 4.46, 29.62]], "relaxed_positions_A": [[-4.53, 4.53, 6.51], [-2.27, 6.79, 6.92], [-2.27, 4.53, 9.03], [-4.53, 6.8, 9.03], [-4.53, 4.53, 8.98], [-2.27, 6.8, 11.13], [-4.53, 4.53, 11.66], [-2.27, 6.8, 14.08], [-4.53, 4.53, 14.61], [-4.53, 6.8, 16.71], [-2.27, 4.53, 16.71], [-2.27, 6.8, 16.71], [0.0, 9.06, 18.81], [-2.27, 6.8, 19.34], [-4.53, 4.53, 21.76], [-2.27, 6.8, 22.28], [-2.27, 4.52, 24.44], [-4.54, 6.8, 24.43], [-4.53, 4.53, 24.39], [-2.26, 6.8, 26.46], [0.16, 9.13, 27.06], [-4.53, 9.06, 6.51], [-2.27, 11.32, 6.92], [-2.27, 9.06, 9.03], [-4.53, 11.33, 9.03], [-4.53, 9.06, 8.98], [-2.27, 11.33, 11.13], [-4.53, 9.06, 11.66], [-2.27, 11.33, 14.08], [-4.53, 9.06, 14.61], [-4.53, 11.33, 16.71], [-2.27, 9.06, 16.71], [-2.27, 11.33, 16.71], [-4.53, 4.53, 18.81], [-2.27, 11.33, 19.34], [-4.53, 9.06, 21.76], [-2.27, 11.33, 22.28], [-2.25, 9.07, 24.43], [-4.52, 11.33, 24.33], [-4.53, 9.06, 24.39], [-2.28, 11.39, 26.44], [-4.72, 4.49, 27.02], [0.0, 0.0, 6.51], [-6.8, 6.79, 6.92], [-6.8, 4.53, 9.03], [-0.0, 2.27, 9.03], [4.53, 9.06, 8.98], [-6.8, 6.8, 11.13], [-9.06, 4.53, 11.66], [-6.8, 6.8, 14.08], [-9.06, 4.53, 14.61], [0.0, 2.27, 16.71], [-6.8, 4.53, 16.71], [-6.8, 6.8, 16.71], [-4.53, 9.06, 18.81], [-6.8, 6.8, 19.34], [-9.06, 4.53, 21.76], [-6.8, 6.8, 22.28], [-6.8, 4.54, 24.33], [-0.01, 2.27, 24.33], [-4.53, 13.59, 24.3], [-6.86, 6.78, 26.44], [-4.57, 9.23, 27.02], [0.0, 4.53, 6.51], [2.26, 6.79, 6.92], [2.26, 4.53, 9.03], [-0.0, 6.8, 9.03], [-0.0, 4.53, 8.98], [2.27, 6.8, 11.13], [0.0, 4.53, 11.66], [2.27, 6.8, 14.08], [0.0, 4.53, 14.61], [0.0, 6.8, 16.71], [-6.8, 9.06, 16.71], [2.27, 6.8, 16.71], [4.53, 9.06, 18.81], [2.27, 6.8, 19.34], [0.0, 4.53, 21.76], [2.27, 6.8, 22.28], [2.26, 4.53, 24.38], [0.01, 6.79, 24.44], [-0.0, 4.53, 24.36], [2.33, 6.8, 26.45], [-4.53, 13.58, 26.88], [0.0, 9.06, 6.51], [-2.27, 2.26, 6.92], [2.26, 9.06, 9.03], [-0.0, 11.33, 9.03], [-0.0, 9.06, 8.98], [-2.27, 2.27, 11.13], [0.0, 9.06, 11.66], [-2.27, 2.27, 14.08], [0.0, 9.06, 14.61], [-4.53, 2.27, 16.71], [2.27, 9.06, 16.71], [-2.27, 2.27, 16.71], [0.0, 4.53, 18.81], [-2.27, 2.27, 19.34], [0.0, 9.06, 21.76], [-2.27, 2.27, 22.28], [2.26, 9.05, 24.34], [0.0, 11.33, 24.38], [0.0, 9.06, 24.36], [-2.26, 2.2, 26.44], [0.08, 4.34, 27.07], [-2.32, 12.38, 43.93], [-5.71, 5.59, 42.99], [-7.42, 5.02, 40.84], [-5.15, 3.89, 40.84], [-2.32, 12.38, 38.69], [-5.71, 5.59, 37.82], [-2.32, 12.38, 35.85], [-5.71, 5.59, 34.98], [-7.41, 5.01, 32.76], [-5.15, 3.88, 32.78], [-2.3, 12.35, 30.6], [-5.63, 5.52, 29.63], [-4.58, 7.85, 43.93], [-3.45, 10.12, 42.99], [-5.15, 9.55, 40.84], [-2.88, 8.42, 40.84], [-4.58, 7.85, 38.69], [-3.45, 10.12, 37.82], [-4.58, 7.85, 35.85], [-3.45, 10.12, 34.98], [-5.16, 9.55, 32.78], [-2.89, 8.42, 32.81], [-4.58, 7.82, 30.68], [-3.51, 10.03, 29.63], [-1.18, 8.99, 43.93], [-0.05, 11.25, 42.99], [-1.75, 10.68, 40.84], [0.51, 9.55, 40.84], [-1.18, 8.98, 38.69], [-0.05, 11.25, 37.82], [-1.18, 8.98, 35.85], [-0.05, 11.25, 34.98], [-1.76, 10.69, 32.79], [0.52, 9.56, 32.79], [-1.21, 8.98, 30.68], [-0.04, 11.23, 29.6], [2.21, 10.12, 43.93], [-1.18, 3.32, 42.99], [-2.89, 2.75, 40.84], [-0.62, 1.62, 40.84], [2.21, 10.11, 38.69], [-1.18, 3.32, 37.82], [2.22, 10.12, 35.85], [-1.18, 3.32, 34.98], [-2.87, 2.75, 32.79], [-0.61, 1.62, 32.77], [2.21, 10.14, 30.61], [-1.11, 3.41, 29.64], [-3.45, 4.46, 43.93], [-2.32, 6.72, 42.99], [-4.02, 6.15, 40.84], [-1.75, 5.02, 40.84], [-3.45, 4.45, 38.69], [-2.32, 6.72, 37.82], [-3.45, 4.45, 35.85], [-2.32, 6.72, 34.98], [-4.01, 6.14, 32.81], [-1.74, 5.02, 32.81], [-3.41, 4.45, 30.68], [-2.32, 6.71, 29.71], [-0.05, 5.59, 43.93], [1.08, 7.85, 42.99], [-0.62, 7.28, 40.84], [1.65, 6.15, 40.84], [-0.05, 5.58, 38.69], [1.08, 7.85, 37.82], [-0.05, 5.58, 35.85], [1.08, 7.85, 34.98], [-0.62, 7.3, 32.81], [1.66, 6.16, 32.79], [-0.06, 5.62, 30.68], [1.0, 7.92, 29.63], [3.35, 6.72, 43.93], [4.48, 8.99, 42.99], [2.78, 8.42, 40.84], [-4.02, 11.82, 40.84], [3.35, 6.72, 38.69], [4.48, 8.98, 37.82], [3.35, 6.72, 35.85], [4.48, 8.98, 34.98], [2.78, 8.42, 32.77], [-4.02, 11.81, 32.76], [3.32, 6.71, 30.6], [4.48, 8.99, 29.66], [1.08, 2.19, 43.93], [2.21, 4.46, 42.99], [0.51, 3.89, 40.84], [-6.28, 7.29, 40.84], [1.08, 2.19, 38.69], [2.21, 4.45, 37.82], [1.08, 2.19, 35.85], [2.22, 4.45, 34.98], [0.52, 3.88, 32.79], [-6.29, 7.28, 32.79], [-7.95, 6.73, 30.61], [2.2, 4.46, 29.6]], "largest_force_eV_per_A": 0.011}, "notes_on_the_results": {"warnings": ["ZrSiS has few states at its Fermi level, which its faces, strain or doping can therefore move, and it's calculated without spin–orbit coupling."]}, "run_times": ["structure search with the learned potential PET-MAD and D3 (201 atoms): 226 s on 16 vCPUs (AMD EPYC).", "r²SCAN+rVV10 potentials and edges of a bulk crystal in our DFT code (7 atoms): 5 s on 16 vCPUs (AMD EPYC).", "HSE06 band edges of a bulk crystal in our DFT code (7 atoms): 9 s on 16 vCPUs (AMD EPYC).", "r²SCAN+rVV10 relaxation of a slab in our DFT code, 3 runs (96 to 201 atoms): 54 to 642 s each on 16 vCPUs (AMD EPYC).", "r²SCAN+rVV10 single point of a slab in our DFT code (201 atoms): 346 s on 60 vCPUs (AMD EPYC).", "r²SCAN+rVV10 single point of a slab in our DFT code, 2 runs (96 to 105 atoms): 75 to 212 s each on 16 vCPUs (AMD EPYC)."]}